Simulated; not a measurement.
{"material": "Pmn2₁ WTe₂(001) on P-3m1 Nd₂O₂S(01-11)", "family": "metals on semiconductors and insulators", "design": {"substrate": "Nd2O2S", "film": "WTe2", "fit": 1}, "method": "One abrupt interface between two stoichiometric slabs in vacuum, at 0 K, with the film strained to the substrate. Indices are on the axes of each space group's standard setting. Each crystal was relaxed beforehand in r²SCAN+rVV10 in VASP. The learned potential PET-MAD ranked its faces and endings, and with D3 chose the arrangement, and but for magnetic metals and some other magnets set the film's thinning and inner displacements and each slab's far face, which DFT holds as they are. r²SCAN+rVV10 in our DFT code (PAW, 480 eV, dipole correction) relaxed up to 6 Å on each side of the interface, and the same atoms of each slab alone, for up to three pairs of endings. The values are those of the pair with the highest work of separation less the cost of its two cuts, which is the potential's less what the bare slabs gain in DFT. Band edges are those of the unstrained bulk crystals in HSE06, plus any spin–orbit shift from r²SCAN in VASP, lined up by the atoms' potentials in each slab's middle, and followed to the interface along any field there.", "check_against_measurements": {"summary": "The barriers were compared with published measurements on 249 pairs, whatever face was measured and with a pair's two barriers related by its measured gap, and were 0.45 eV off for electrons and 0.53 for holes (root mean square), with the largest misses on wide gaps. Their differences between two substrates under one metal beat predicting none, though for electrons only narrowly without the gaps of over 5 eV, but those between two metals on one substrate didn't: they were 0.44 eV off against 0.38, though 70% of those measured at 0.2 eV or more had the right sign. The works were compared with those of 62 pairs, mostly from liquid drops on ceramics or glass and then raised by 28% (the median by which the solid metals' calculated surface energies exceed their liquids' measured surface tensions), and were 0.76 J/m² too high on average, most of all on nitrides, SiC and diamond, and their differences were worse than predicting none (1.04 against 0.54 J/m²). The dipole is unchecked. Where two metals' barriers were calculated to differ by 0.65 eV or more, the measured difference was typically a third of that, so a ranking of metals is the calculation's, and may not hold in real contacts. The 25 electron barriers that were calculated at 0.6 eV or less, with 1.5 eV or more for holes, were 0.5 eV too low on average. About a fifth of the library was added after this comparison: most of its magnets, ordered alloys and semimetals, every crystal of over 24 atoms, and those with Pr, Nd or a noble gas. Eleven electron barriers with those metals, seven of them Cr's, were then 0.77 eV off, or 0.43 without Cr on BN, which was 2.2 eV too low. Three more were stopped unfinished.", "properties": {"electron barrier": {"bar": "missed, with an error in a change of substrate of 0.63 eV, against a bar of 0.40 and 1.31 for predicting no change", "least_change_taken_as_resolved": "0.65 eV"}, "hole barrier": {"bar": "missed, with an error in a change of substrate of 0.80 eV, against a bar of 0.40 and 1.71 for predicting no change", "least_change_taken_as_resolved": "0.8 eV"}}, "failed": {"a barrier's change between two metals on one substrate": "an error of 0.44 eV, against a bar of 0.40 and 0.38 for predicting no change", "work of separation": "an error in a change of 1.04 J/m², against a bar of 0.45 and 0.54 for predicting no change"}}, "known_limit": "Against measurements of liquid metals on crystals with a gap, this method's works of separation did worse than predicting no change. They are those of ideal, clean faces, and can be many times the measured ones, above all on diamond, SiC and nitrides.", "warnings": ["The 4f electrons of Nd are held in the core, as for a trivalent atom, by pslibrary's PAW files with an added f projector that was set by agreement with VASP.", "In real Nd₂O₂S, 4f levels can lie inside this gap, which may then be narrower by half an eV or more, and neither code has them.", "Nothing tests how far the two crystals would react in time, or whether this interface could be grown. Other faces, endings or oxygen contents can give very different values."], "caution": "Some of these results are doubtful; see the notes after them.", "substrate": {"formula": "Nd2O2S", "space_group": "P-3m1", "lattice_lengths_A": [3.958, 3.958, 6.808], "face": "(01-11)", "cells_in_the_ending": 1, "outer_planes_before_relaxing": "O, NdS at 0.8 Å, Nd at 1.1 Å, O at 1.8 Å", "on_the_relaxed_bare_face": "each element's outermost atom lies at a depth of 0.0 Å for O, 0.6 Å for Nd and 0.6 Å for S", "hse06_gap_eV": 3.89, "r2scan_rvv10_gap_without_spin_orbit_coupling_eV": 3.18, "spin_orbit_coupling_included": true, "bare_ionisation_energy_eV": 5.87, "bare_electron_affinity_eV": 1.97}, "film": {"formula": "WTe2", "space_group": "Pmn2_1", "lattice_lengths_A": [3.497, 6.279, 14.387], "face": "(001)", "cells_in_the_ending": 1, "outer_planes_before_relaxing": "Te, Te at 0.6 Å, W₂ at 2.1 Å", "on_the_relaxed_bare_face": "each element's outermost atom lies at a depth of 0.0 Å for Te and 2.0 Å for W", "note": "The lattice lengths are the unstrained crystal's, and the bare levels the strained film's.", "bare_work_function_eV": 4.68}, "fit": "7 cells of WTe₂(001) on 5 of Nd₂O₂S(01-11), with [1-20] along [5-1-4-3], in 150.8 Å² and 234 atoms; the film is strained by +2.5% and −4.2% in the plane and +1.2% along its normal", "values": {"electron_barrier_eV": 2.7, "hole_barrier_eV": 1.19, "work_of_separation_J_per_m2": 0.36, "shortest_distance_across_A": 3.09, "interface_dipole_eV": 0.01}, "standard_errors": {}, "definitions": {"electron_barrier_eV": "The substrate's conduction edge less the Fermi level.", "hole_barrier_eV": "The Fermi level less the substrate's valence edge.", "work_of_separation_J_per_m2": "The energy to part the interface into two relaxed slabs, with the film still strained.", "shortest_distance_across_A": "The shortest distance between an atom of the substrate and one of the film.", "interface_dipole_eV": "How far joining raises the film's levels against the substrate's, from where a common vacuum level puts them."}, "search": ["the learned potential PET-MAD, with D3's dispersion, relaxed 32 placings, and has a work of separation of 0.53 J/m² for this one", "Nd₂O₂S ends, before relaxing and in one cell of its face, in O, NdS at 0.8 Å, Nd at 1.1 Å, O at 1.8 Å", "WTe₂ ends, before relaxing and in one cell of its face, in Te, Te at 0.6 Å, W₂ at 2.1 Å", "the potential has no spin, and was given La in place of Nd"], "other_endings": [], "bonding": "shortest distance across 3.09 Å (Te–O, the film's atom first); contacts within 1.17 times their covalent radii and 0.7 Å of both atoms' shortest: Te–Nd 3.3 per nm² at 3.51–3.96 Å", "structure": {"cell_A": [[-9.894, -7.622, 0.0], [9.894, -7.622, 0.0], [0.0, 0.0, 44.8]], "symbols": "O Nd S Nd O O Nd S Nd O O Nd S Nd O O Nd S Nd O O Nd S Nd O O Nd S Nd O O Nd S Nd O O Nd S Nd O O Nd S Nd O O Nd S Nd O O Nd S Nd O O Nd S Nd O O Nd S Nd O O Nd S Nd O O Nd S Nd O O Nd S Nd O O Nd S Nd O O Nd S Nd O O Nd S Nd O O Nd S Nd O O Nd S Nd O O Nd S Nd O O Nd S Nd O O Nd S Nd O O Nd S Nd O O Nd S Nd O O Nd S Nd O O Nd S Nd O O Nd S Nd O O Nd S Nd O Te Te W W Te Te Te Te W W Te Te Te Te W W Te Te Te Te W W Te Te Te Te W W Te Te Te Te W W Te Te Te Te W W Te Te Te Te W W Te Te Te Te W W Te Te Te Te W W Te Te Te Te W W Te Te Te Te W W Te Te Te Te W W Te Te Te Te W W Te Te", "substrate_atoms": 150, "positions_from_the_learned_potential_A": [[-1.98, -4.18, 6.87], [-3.96, -5.28, 7.45], [-1.98, -7.58, 7.48], [-1.98, -2.13, 7.88], [-3.96, -3.18, 8.67], [-3.96, -5.79, 9.81], [-1.98, -6.88, 10.58], [7.91, -9.08, 10.79], [-3.96, -3.68, 10.97], [-1.98, -4.78, 11.71], [-1.98, -7.34, 13.02], [7.92, -8.4, 13.76], [5.94, -10.62, 13.92], [-1.98, -5.22, 14.08], [-3.96, -6.28, 14.83], [7.92, -8.88, 16.08], [5.94, -9.94, 16.82], [-1.98, -4.54, 16.98], [-3.96, -6.76, 17.15], [5.94, -7.82, 17.89], [5.94, -10.39, 19.19], [-1.98, -3.86, 19.97], [-3.96, -6.08, 20.12], [5.93, -8.28, 20.33], [-1.98, -1.75, 21.1], [-1.97, -4.37, 22.26], [-3.95, -5.4, 23.05], [-5.93, -7.59, 23.29], [-1.99, -2.22, 23.5], [-3.96, -3.31, 23.95], [1.98, -4.18, 6.87], [-0.0, -5.28, 7.45], [1.98, -7.58, 7.48], [1.98, -2.13, 7.88], [0.0, -3.18, 8.67], [0.0, -5.79, 9.81], [1.98, -6.88, 10.58], [-7.92, -9.08, 10.79], [0.0, -3.68, 10.97], [1.98, -4.78, 11.71], [1.98, -7.34, 13.02], [-7.92, -8.4, 13.76], [0.0, -3.0, 13.92], [1.98, -5.22, 14.08], [0.0, -6.28, 14.83], [-7.92, -8.88, 16.08], [0.0, -2.32, 16.82], [1.98, -4.54, 16.98], [-0.0, -6.76, 17.15], [0.0, -0.2, 17.89], [0.01, -2.77, 19.2], [1.98, -3.87, 19.98], [-0.0, -6.07, 20.13], [0.0, -0.67, 20.34], [1.99, -1.76, 21.11], [1.99, -4.36, 22.29], [-0.01, -5.39, 23.09], [-1.98, -7.6, 23.29], [1.99, -2.22, 23.49], [-0.01, -3.27, 23.94], [3.96, -11.8, 6.87], [1.98, -12.9, 7.45], [-5.94, -7.58, 7.48], [3.96, -9.76, 7.88], [1.98, -10.8, 8.67], [1.98, -13.41, 9.81], [-5.94, -6.88, 10.58], [3.96, -9.08, 10.79], [1.98, -11.3, 10.97], [-5.93, -4.78, 11.71], [-5.94, -7.34, 13.02], [3.96, -8.4, 13.76], [1.98, -10.62, 13.92], [-5.94, -5.22, 14.08], [-7.92, -6.28, 14.83], [3.96, -8.88, 16.08], [1.98, -9.94, 16.82], [3.96, -12.16, 16.98], [-7.92, -6.76, 17.15], [1.98, -7.82, 17.89], [1.98, -10.39, 19.19], [3.95, -11.49, 19.95], [1.98, -13.7, 20.13], [1.97, -8.28, 20.33], [3.96, -9.37, 21.07], [3.95, -11.99, 22.25], [1.99, -13.02, 23.11], [0.0, -15.19, 23.24], [3.95, -9.85, 23.43], [2.0, -10.93, 24.01], [-3.96, -11.8, 6.87], [3.95, -5.28, 7.45], [5.94, -7.58, 7.48], [-3.96, -9.76, 7.88], [3.96, -3.18, 8.67], [3.96, -5.79, 9.81], [5.94, -6.88, 10.58], [-3.96, -9.08, 10.79], [3.96, -3.68, 10.97], [5.94, -4.78, 11.71], [5.94, -7.34, 13.02], [-3.96, -8.4, 13.76], [-5.94, -10.62, 13.92], [5.94, -5.22, 14.08], [3.96, -6.28, 14.83], [-3.96, -8.88, 16.08], [-5.94, -9.94, 16.82], [-3.96, -12.16, 16.98], [3.96, -6.76, 17.15], [-5.94, -7.82, 17.89], [-5.95, -10.39, 19.19], [-3.97, -11.49, 19.94], [3.95, -6.08, 20.13], [-5.95, -8.28, 20.33], [-3.96, -9.37, 21.06], [-3.99, -11.99, 22.23], [3.96, -5.39, 23.12], [1.95, -7.59, 23.21], [-3.96, -9.85, 23.42], [3.98, -3.29, 23.98], [-0.0, -11.8, 6.87], [-1.98, -12.9, 7.45], [-0.0, -15.2, 7.48], [-0.0, -9.76, 7.88], [-1.98, -10.8, 8.67], [-1.98, -13.41, 9.81], [-0.0, -14.5, 10.58], [-0.0, -9.08, 10.79], [-1.98, -11.3, 10.97], [0.0, -12.4, 11.71], [-0.0, -14.96, 13.02], [0.0, -8.4, 13.76], [-1.98, -10.62, 13.92], [-0.0, -12.84, 14.08], [7.92, -6.28, 14.83], [-0.0, -8.88, 16.08], [-1.98, -9.94, 16.82], [0.0, -12.16, 16.98], [7.92, -6.76, 17.15], [-1.98, -7.82, 17.89], [-1.97, -10.39, 19.19], [0.01, -11.49, 19.97], [-1.98, -13.7, 20.1], [-1.97, -8.29, 20.33], [-0.0, -9.39, 21.1], [0.04, -11.99, 22.27], [-1.98, -13.02, 23.0], [5.93, -7.58, 23.31], [0.01, -9.86, 23.51], [-1.97, -10.95, 23.92], [5.28, -6.78, 37.93], [3.19, -9.48, 37.33], [5.47, -8.64, 35.94], [6.77, -6.25, 35.72], [3.4, -7.59, 34.34], [6.96, -8.12, 33.74], [4.61, -9.01, 30.67], [6.64, -6.27, 30.2], [4.36, -7.04, 28.76], [2.96, -9.38, 28.59], [6.37, -8.26, 27.22], [2.94, -7.65, 26.55], [-0.37, -8.96, 37.93], [-2.47, -11.66, 37.33], [-0.18, -10.82, 35.94], [1.12, -8.43, 35.72], [-2.25, -9.77, 34.34], [1.31, -10.29, 33.74], [-1.03, -11.2, 30.62], [0.92, -8.44, 30.19], [-1.4, -9.22, 28.78], [-2.5, -11.89, 28.49], [0.69, -10.32, 27.21], [-2.92, -9.86, 26.72], [3.87, -3.51, 37.93], [1.77, -6.22, 37.33], [4.06, -5.37, 35.94], [-4.54, -10.61, 35.72], [1.99, -4.32, 34.34], [5.55, -4.85, 33.74], [3.1, -5.77, 30.76], [-4.57, -10.69, 30.02], [3.09, -4.05, 28.67], [1.63, -6.33, 28.52], [5.1, -5.02, 27.02], [1.53, -4.49, 26.5], [-1.79, -5.69, 37.93], [-3.88, -8.4, 37.33], [-1.6, -7.55, 35.94], [-0.3, -5.16, 35.72], [-3.66, -6.5, 34.34], [-0.11, -7.03, 33.74], [-2.62, -7.92, 30.77], [-0.39, -5.23, 30.15], [-2.66, -6.06, 28.73], [-4.17, -8.31, 28.58], [-0.64, -7.15, 27.1], [-4.14, -6.57, 26.51], [-7.44, -7.87, 37.93], [0.36, -2.95, 37.33], [2.64, -2.11, 35.94], [-5.95, -7.34, 35.72], [0.58, -1.06, 34.34], [-5.76, -9.21, 33.74], [1.83, -2.5, 30.6], [-6.16, -7.37, 30.23], [-8.45, -8.12, 28.75], [0.33, -3.15, 28.5], [-6.39, -9.3, 27.2], [-0.05, -1.2, 26.65], [6.69, -10.04, 37.93], [-5.29, -5.13, 37.33], [-3.01, -4.29, 35.94], [-1.71, -1.9, 35.72], [4.82, -10.86, 34.34], [-1.52, -3.76, 33.74], [-3.93, -4.74, 30.75], [-1.74, -2.0, 30.05], [5.84, -10.56, 28.77], [-5.4, -5.36, 28.54], [-2.02, -3.9, 27.11], [4.17, -10.96, 26.73], [1.04, -12.22, 37.93], [8.84, -7.31, 37.33], [1.23, -14.09, 35.94], [2.53, -11.7, 35.72], [-0.84, -13.03, 34.34], [-7.17, -5.94, 33.74], [0.24, -14.44, 30.75], [2.47, -11.75, 30.06], [0.24, -12.68, 28.66], [8.61, -7.28, 28.56], [-7.67, -6.1, 27.02], [-1.29, -13.17, 26.48]], "relaxed_positions_A": [[-1.98, -4.18, 6.87], [-3.96, -5.28, 7.45], [-1.98, -7.58, 7.48], [-1.98, -2.13, 7.88], [-3.96, -3.18, 8.67], [-3.96, -5.79, 9.81], [-1.98, -6.88, 10.58], [7.91, -9.08, 10.79], [-3.96, -3.68, 10.97], [-1.98, -4.78, 11.71], [-1.98, -7.34, 13.02], [7.92, -8.4, 13.76], [5.94, -10.62, 13.92], [-1.98, -5.22, 14.08], [-3.96, -6.28, 14.83], [7.92, -8.88, 16.08], [5.94, -9.94, 16.82], [-1.98, -4.54, 16.98], [-3.96, -6.76, 17.15], [5.94, -7.82, 17.89], [5.94, -10.41, 19.14], [-1.98, -3.86, 19.86], [-3.95, -6.09, 20.04], [5.94, -8.3, 20.24], [-1.98, -1.75, 20.98], [-1.97, -4.4, 22.12], [-3.95, -5.43, 22.86], [-5.93, -7.61, 23.22], [-1.99, -2.3, 23.26], [-3.95, -3.36, 23.82], [1.98, -4.18, 6.87], [-0.0, -5.28, 7.45], [1.98, -7.58, 7.48], [1.98, -2.13, 7.88], [0.0, -3.18, 8.67], [0.0, -5.79, 9.81], [1.98, -6.88, 10.58], [-7.92, -9.08, 10.79], [0.0, -3.68, 10.97], [1.98, -4.78, 11.71], [1.98, -7.34, 13.02], [-7.92, -8.4, 13.76], [0.0, -3.0, 13.92], [1.98, -5.22, 14.08], [0.0, -6.28, 14.83], [-7.92, -8.88, 16.08], [0.0, -2.32, 16.82], [1.98, -4.54, 16.98], [0.0, -6.76, 17.15], [0.0, -0.2, 17.89], [0.0, -2.79, 19.14], [1.98, -3.86, 19.86], [-0.0, -6.08, 20.04], [0.0, -0.68, 20.24], [1.98, -1.76, 20.98], [1.98, -4.39, 22.13], [-0.0, -5.41, 22.87], [-1.98, -7.61, 23.22], [2.0, -2.29, 23.27], [-0.0, -3.33, 23.85], [3.96, -11.8, 6.87], [1.98, -12.9, 7.45], [-5.94, -7.58, 7.48], [3.96, -9.76, 7.88], [1.98, -10.8, 8.67], [1.98, -13.41, 9.81], [-5.94, -6.88, 10.58], [3.96, -9.08, 10.79], [1.98, -11.3, 10.97], [-5.93, -4.78, 11.71], [-5.94, -7.34, 13.02], [3.96, -8.4, 13.76], [1.98, -10.62, 13.92], [-5.94, -5.22, 14.08], [-7.92, -6.28, 14.83], [3.96, -8.88, 16.08], [1.98, -9.94, 16.82], [3.96, -12.16, 16.98], [-7.92, -6.76, 17.15], [1.98, -7.82, 17.89], [1.98, -10.41, 19.14], [3.96, -11.49, 19.85], [1.98, -13.71, 20.05], [1.98, -8.3, 20.24], [3.96, -9.38, 20.96], [3.96, -12.02, 22.11], [1.99, -13.04, 22.89], [0.0, -15.22, 23.18], [3.97, -9.92, 23.23], [2.0, -10.97, 23.86], [-3.96, -11.8, 6.87], [3.95, -5.28, 7.45], [5.94, -7.58, 7.48], [-3.96, -9.76, 7.88], [3.96, -3.18, 8.67], [3.96, -5.79, 9.81], [5.94, -6.88, 10.58], [-3.96, -9.08, 10.79], [3.96, -3.68, 10.97], [5.94, -4.78, 11.71], [5.94, -7.34, 13.02], [-3.96, -8.4, 13.76], [-5.94, -10.62, 13.92], [5.94, -5.22, 14.08], [3.96, -6.28, 14.83], [-3.96, -8.88, 16.08], [-5.94, -9.94, 16.82], [-3.96, -12.16, 16.98], [3.96, -6.76, 17.15], [-5.94, -7.82, 17.89], [-5.94, -10.41, 19.14], [-3.96, -11.48, 19.85], [3.96, -6.08, 20.04], [-5.94, -8.3, 20.24], [-3.96, -9.37, 20.96], [-3.96, -12.02, 22.1], [3.97, -5.41, 22.88], [1.96, -7.6, 23.16], [-3.95, -9.93, 23.23], [3.97, -3.35, 23.84], [-0.0, -11.8, 6.87], [-1.98, -12.9, 7.45], [-0.0, -15.2, 7.48], [-0.0, -9.76, 7.88], [-1.98, -10.8, 8.67], [-1.98, -13.41, 9.81], [-0.0, -14.5, 10.58], [-0.0, -9.08, 10.79], [-1.98, -11.3, 10.97], [0.0, -12.4, 11.71], [0.0, -14.96, 13.02], [0.0, -8.4, 13.76], [-1.98, -10.62, 13.92], [0.0, -12.84, 14.08], [7.92, -6.28, 14.83], [0.0, -8.88, 16.08], [-1.98, -9.94, 16.82], [0.0, -12.16, 16.98], [7.92, -6.76, 17.15], [-1.98, -7.82, 17.89], [-1.97, -10.41, 19.14], [0.01, -11.48, 19.86], [-1.97, -13.71, 20.03], [-1.97, -8.31, 20.24], [0.0, -9.38, 20.98], [0.02, -12.02, 22.12], [-1.97, -13.05, 22.85], [5.93, -7.6, 23.22], [0.02, -9.93, 23.27], [-1.97, -10.99, 23.83], [5.68, -6.59, 37.96], [3.59, -9.29, 37.36], [5.87, -8.45, 35.98], [7.17, -6.06, 35.76], [3.81, -7.4, 34.38], [7.36, -7.92, 33.77], [4.52, -9.03, 30.75], [6.62, -6.3, 30.09], [4.34, -7.17, 28.78], [3.01, -9.56, 28.56], [6.41, -8.25, 27.16], [2.86, -7.7, 26.58], [0.03, -8.76, 37.96], [-2.07, -11.47, 37.36], [0.22, -10.63, 35.98], [1.52, -8.24, 35.76], [-1.85, -9.57, 34.38], [1.71, -10.1, 33.77], [-1.15, -11.2, 30.7], [0.93, -8.49, 30.13], [-1.34, -9.31, 28.75], [-2.63, -11.73, 28.49], [0.75, -10.38, 27.14], [-2.84, -9.84, 26.56], [4.27, -3.32, 37.96], [2.18, -6.03, 37.36], [4.46, -5.18, 35.98], [-4.14, -10.42, 35.76], [2.39, -4.13, 34.38], [5.95, -4.66, 33.77], [3.1, -5.76, 30.74], [-4.71, -10.66, 30.09], [2.92, -3.9, 28.75], [1.62, -6.3, 28.54], [4.99, -4.98, 27.14], [1.43, -4.45, 26.55], [-1.38, -5.5, 37.96], [-3.48, -8.2, 37.36], [-1.2, -7.36, 35.98], [0.1, -4.97, 35.76], [-3.26, -6.31, 34.38], [0.3, -6.84, 33.77], [-2.56, -7.93, 30.73], [-0.46, -5.22, 30.12], [-2.73, -6.06, 28.76], [-4.06, -8.44, 28.52], [-0.65, -7.13, 27.15], [-4.21, -6.58, 26.55], [-7.04, -7.67, 37.96], [0.76, -2.76, 37.36], [3.04, -1.92, 35.98], [-5.55, -7.15, 35.76], [0.98, -0.86, 34.38], [-5.36, -9.01, 33.77], [1.69, -2.49, 30.72], [-6.14, -7.4, 30.1], [-8.4, -8.26, 28.74], [0.2, -3.05, 28.52], [-6.32, -9.32, 27.14], [0.01, -1.2, 26.54], [7.1, -9.85, 37.96], [-4.89, -4.94, 37.36], [-2.61, -4.09, 35.98], [-1.31, -1.7, 35.76], [5.22, -10.66, 34.38], [-1.12, -3.57, 33.77], [-3.97, -4.68, 30.73], [-1.87, -1.95, 30.11], [5.74, -10.42, 28.77], [-5.46, -5.2, 28.52], [-2.07, -3.87, 27.15], [4.23, -10.95, 26.59], [1.44, -12.03, 37.96], [9.24, -7.11, 37.36], [1.63, -13.89, 35.98], [2.93, -11.5, 35.76], [-0.43, -12.84, 34.38], [-6.77, -5.75, 33.77], [0.27, -14.46, 30.7], [2.34, -11.77, 30.11], [0.08, -12.59, 28.72], [8.68, -7.39, 28.5], [-7.72, -6.06, 27.13], [-1.41, -13.15, 26.52]], "largest_force_eV_per_A": 0.074}, "notes_on_the_results": {"warnings": ["WTe₂ has few states at its Fermi level, which its faces, strain or doping can therefore move, and it's calculated without spin–orbit coupling."]}, "run_times": ["structure search with the learned potential PET-MAD and D3 (234 atoms): 365 s on 16 vCPUs (AMD EPYC).", "r²SCAN+rVV10 potentials and edges of a bulk crystal in our DFT code (5 atoms): 6 s on 16 vCPUs (AMD EPYC).", "HSE06 band edges of a bulk crystal in our DFT code (5 atoms): 36 s on 16 vCPUs (AMD EPYC).", "r²SCAN+rVV10 relaxation of a slab in our DFT code, 4 runs (84 to 234 atoms): 205 to 3,813 s each on 16 vCPUs (Intel Xeon).", "r²SCAN+rVV10 single point of a slab in our DFT code, 2 runs (150 to 234 atoms): 116 to 752 s each on 60 vCPUs (Intel Xeon).", "r²SCAN+rVV10 single point of a slab in our DFT code (84 atoms): 185 s on 16 vCPUs (Intel Xeon)."]}